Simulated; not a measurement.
{"formula": "PbRh2(SeO3)4", "space_group": "P1", "property": "orbital make-up of the electronic states", "method": {"name": "r²SCAN, with Löwdin's projections of the states", "program": "our DFT code", "known_error": "In our tests on 61 crystals, our DFT code and VASP agreed within 0.05 eV on a centre and 1 point on a share nine times in ten, but another choice of orbitals often changes a share by 10 to 60% of itself, and typically moves a centre by 0.1 eV, or by 0.3 for an early metal's d and 0.7 for a metal's p."}, "notes": ["Our DFT code projects the states on free atoms' orbitals, made orthogonal by Löwdin's method, and our own script averages over energy, so counts and shares are approximate.", "A shell's centre is the mean energy of the middle 80% of its filled states, over all its element's atoms, and its marks are the means around their 10% and 90% points. Its count includes its share of the bonds, so a formally empty shell has one too.", "What a shell has below the lowest energy that is counted, as in the 2s bands of N, O and F, is left out, so its count can be short.", "Energies are from the valence-band top, and states are counted down to −12 eV, or −17 for Pb 6s. A shell may have gaps between its marks, so its centre is a mean and needn't be a level. Weight in a distant band can pull a mark far out, and the centre too.", "The shares of the highest filled and the lowest empty state are means over any states that are degenerate with them. Those within 0.3 eV can differ, since a flatter band nearby can outweigh that state.", "The rest of the states lies in shells that aren't named, such as most elements' outer s, or in no orbital, as between the atoms. Most metals' empty p shells aren't projected on, so their neighbours' counts and shares take in part of that weight.", "These states are calculated without spin–orbit coupling, which would split Pb 6p and Se 4p.", "The remaining notes are on the crystal's structure and ground state.", "In our tests on compounds of Rh, Ir, Pd, Pt or Au with oxygen or a halogen, the gap in r²SCAN was typically 30 to 50% narrower than HSE06's, which may itself be too wide."], "structure": {"cell": {"a": 5.216, "b": 6.787, "c": 7.615, "alpha": 85.35, "beta": 91.16, "gamma": 84.86}, "sites": [["Pb", "1a", 0.0664, 0.0115, -0.0132], ["Rh", "1a", 0.4905, 0.5005, 0.0002], ["Rh", "1a", 0.9931, 0.9978, 0.501], ["Se", "1a", 0.4829, 0.2036, 0.667], ["Se", "1a", 0.5118, 0.7914, 0.3318], ["Se", "1a", 1.0017, 0.4473, 0.2535], ["Se", "1a", 0.977, 0.5519, 0.7481], ["O", "1a", 0.0205, 0.7003, 0.5635], ["O", "1a", 0.1445, 0.6545, 0.9155], ["O", "1a", 0.2087, 0.9165, 0.2976], ["O", "1a", 0.2988, 0.0073, 0.6681], ["O", "1a", 0.3131, 0.3714, 0.2086], ["O", "1a", 0.4204, 0.2483, 0.8836], ["O", "1a", 0.555, 0.7562, 0.1117], ["O", "1a", 0.6646, 0.6252, 0.7885], ["O", "1a", 0.6844, 0.9912, 0.339], ["O", "1a", 0.7796, 0.0759, 0.7083], ["O", "1a", 0.8365, 0.3471, 0.0851], ["O", "1a", 0.9652, 0.296, 0.4382]], "relaxed_in": "r²SCAN", "starting_structure": "a guess, made by putting other elements into another crystal's structure, and relaxing or resizing it with learned potentials"}, "values": {"filled_shells": {"Pb 6s": {"electrons_per_atom": 1.9, "centre_eV": -6.38, "lower_mark_eV": -8.3, "upper_mark_eV": -1.9}, "Pb 6p": {"electrons_per_atom": 0.8, "centre_eV": -3.98, "lower_mark_eV": -7.0, "upper_mark_eV": -1.1}, "Rh 4d": {"electrons_per_atom": 7.2, "centre_eV": -2.08, "lower_mark_eV": -6.3, "upper_mark_eV": -0.3}, "Se 4p": {"electrons_per_atom": 2.1, "centre_eV": -5.92, "lower_mark_eV": -7.5, "upper_mark_eV": -2.0}, "O 2p": {"electrons_per_atom": 4.7, "centre_eV": -4.08, "lower_mark_eV": -7.2, "upper_mark_eV": -1.7}}, "shares_within_0.3_eV_of_the_valence_band_top_percent": {"Rh 4d": 57, "O 2p": 35, "Se 4p": 3, "Pb 6s": 1, "Pb 6p": 1, "the rest": 3}, "shares_within_0.3_eV_of_the_conduction_band_bottom_percent": {"Rh 4d": 54, "O 2p": 20, "Se 4p": 9, "Pb 6p": 4, "the rest": 13}, "shares_of_the_highest_filled_state_percent": {"Rh 4d": 55, "O 2p": 38, "Pb 6s": 3, "Se 4p": 1, "the rest": 3}, "shares_of_the_lowest_empty_state_percent": {"Rh 4d": 55, "O 2p": 15, "Se 4p": 9, "Pb 6p": 7, "the rest": 14}}, "ground_state": {"method": "r²SCAN", "program": "our DFT code", "energy_above_hull_meV_per_atom": 0, "magnetic_order": "none"}, "run_times": {"this_property": ["Our DFT code, r²SCAN single point with density of states (19 atoms, 80 k-points, 792-point k-mesh for the density of states): 3.3 min on 16 vCPUs (Intel Xeon)."]}}